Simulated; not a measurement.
{"property": "the segregation of a surface solute to a step, and its effect on the step's energy", "crystal": "fcc Ir", "terrace": "(111)", "step": "the B step (close-packed, with a triangular microfacet)", "guest": "Ru", "series": ["Solutes at the B step (close-packed, with a triangular microfacet) on Ir(111), by the guest", "Ru as a solute at steps, by the surface and its step"], "method": "Plane-wave PAW DFT in VASP 6.6.1, in r²SCAN+rVV10, PBEsol and RPBE, with the datasets Ru and Ir (made for PBE), a cutoff of 400 eV and 0.3 eV of first-order Methfessel–Paxton smearing, from which the energies are extrapolated to none. In rVV10, b is 11.95. PBEsol relaxed the atoms, keeping their symmetry, until no force passed 0.017 eV/Å, with rough real-space projectors and 8 k-points in the whole zone. Each method's energy is a single point on that structure, stretched to the method's own bulk lattice, on 18 k-points in PBEsol and as dense a mesh in the others. The guest began with 3 μB (shared over all its dataset's valence electrons) in every run, with collinear spins, from a density without spin. The guest's moment is that within its PAW sphere. There is no spin–orbit, zero-point or thermal term. No reconstruction was tried, though some real faces and edges have one. The slab is a (332) vicinal face of 81 atoms, about 5 layers thick with its lowest 39 atoms held, whose terraces are 12.5 Å wide. It has one guest in each 8.1 Å along the steps. All sites share that cell and k-mesh, and the single points have a dipole correction.", "definitions": "The guest took the place of one Ir atom in the top layer: in the terrace's middle, in the step's edge, or in its foot, which is the lower terrace's first bare row. It was also added against the step, where the next row would begin, and in each sort of hollow in the terrace's middle. Those slabs have one more Ir atom, which is counted at the bulk metal's energy, as if it came from a kink. Deeper sites, kinks and pairs of guests weren't tried, and any of them may lie lower. The binding is the lowest energy in the terrace's middle less the lowest at the step, so a positive one means that the guest gathers at steps. The ratio of occupancies is the Boltzmann factor of that alone, for dilute guests in equilibrium. The change in the step's energy is for moving one guest from the terraces to each 8.1 Å of step. Distances are PBEsol's, with the edge and the terrace's plane taken at the unrelaxed sites, and neighbours' coordinates are along the step, across it towards the lower terrace, and up from the terrace. A change in the work function is from the clean slab's, is converged only to about 0.04 eV, and is left out where a run's density hadn't settled enough for that.", "known_errors": "This method missed our check against 30 observations of whether a guest gathers at steps, which asked it to beat always guessing steps. The sign of r²SCAN+rVV10's binding was right in 27 of the 29 that it was run on, and PBEsol's and RPBE's in 28 of 30, exactly as many as by that guess. Every wrong sign was that of a binding within about 0.06 eV of zero, and r²SCAN+rVV10's for Fe in Pt compared unlike magnetic states. The test is weak: only two of the observed guests stay on terraces, several were seen as rows and not as single atoms, and it doesn't test the binding's size. Those counts are for our usual k-mesh. On a denser one, r²SCAN+rVV10's binding of S on Cu(100) goes from just under zero to 0.02 eV, which makes that sign wrong too. The cell's size is the largest numerical error that we found. In PBEsol tests of guests on Cu, Mo and Ru, terraces about 1.5 times as wide moved the binding by 0.01 to 0.12 eV, which is 5 to 40% of those over 0.1 eV. From five to seven layers, that of Cu in Mo ranged from 0.30 to 0.35 eV. From five to eight, that of In in Cu fell from 0.13 to 0.09 eV, though on a denser k-mesh only from 0.11 to 0.10. Denser meshes moved four guests' bindings by at most 0.02 eV (17%), but that of S on a thinner slab of Cu(100) from 0.03 to 0.06 eV. For 40 guests on Cu and Ag that we chose for their sensitivity to the mesh, one 1.4 times as dense each way as our usual one moved the bindings by a median of 0.03 eV and by at most 0.05 eV, and those over 0.1 eV by 4 to 30%. On Al, a mesh 1.7 times as dense each way as our usual one moved them by up to 0.05 eV, which took that of Ag from 0.25 to 0.20 eV (20%). Relaxing in each method moved those of In and O on Cu, which have no spin, by under 0.01 eV (5%). In r²SCAN+rVV10 it lowered that of Mo in Cu, whose moment differs between methods, by 0.03 eV (19%). Randomly moved starts found no lower site in four cases.", "binding_to_the_step_eV": {"r²SCAN+rVV10": 0.11, "PBEsol": 0.13, "RPBE": 0.12}, "agreement": "The methods agree on its sign, and their range is 12% of their mean.", "energies_relative_to_that_in_the_terrace_eV": {"in the edge": {"r²SCAN+rVV10": -0.08, "PBEsol": -0.05, "RPBE": -0.04}, "in the foot": {"r²SCAN+rVV10": -0.11, "PBEsol": -0.13, "RPBE": -0.12}, "added against the step": {"r²SCAN+rVV10": 0.54, "PBEsol": 0.8, "RPBE": 0.66}, "added on the terrace": {"r²SCAN+rVV10": 1.58, "PBEsol": 1.81, "RPBE": 1.43}}, "lowest_at_the_step": {"r²SCAN+rVV10": "in the foot, or in the edge, within 0.05 eV", "PBEsol": "in the foot", "RPBE": "in the foot"}, "check_of_the_k_mesh": "On the relaxations' mesh, which is about 1.5 times as coarse each way, PBEsol's binding changes by +6 meV (5%), and its energies relative to the terrace by up to 37 meV. The values' own mesh usually errs by much less.", "log10_of_the_ratio_of_the_best_step_site's_occupancy_to_the_best_terrace_site's": {"25 °C": {"r²SCAN+rVV10": 1.9, "PBEsol": 2.1, "RPBE": 2.0}, "200 °C": {"r²SCAN+rVV10": 1.2, "PBEsol": 1.3, "RPBE": 1.3}, "400 °C": {"r²SCAN+rVV10": 0.8, "PBEsol": 0.9, "RPBE": 0.9}}, "change_in_the_step's_energy_at_this_coverage_meV_per_ang": {"r²SCAN+rVV10": -14, "PBEsol": -15, "RPBE": -15}, "clean_step_energy_from_thicker_slabs_meV_per_ang": {"r²SCAN+rVV10": 237, "PBEsol": 239, "RPBE": 188}, "second_start_of_the_spin": "Where the guest kept a moment in r²SCAN+rVV10, that method began again from PBEsol's magnetic state, and the lower end counts. The two ends differed by up to 0.03 eV.", "sites": [{"site": 1, "place": "in the terrace", "nearest_atoms": "3 Ir beneath the surface at 2.63 Å and 6 Ir of the terrace at 2.68 to 2.71 Å", "above_the_terrace's_plane_ang": -0.1, "energy_relative_to_that_in_the_terrace_eV": {"r²SCAN+rVV10": 0.0, "PBEsol": 0.0, "RPBE": 0.0}, "moment_muB": {"r²SCAN+rVV10": 0.0, "PBEsol": 0.0, "RPBE": 0.0}, "neighbours_from_the_guest_ang": ["Ir 1.35 0.78 -2.12", "Ir -1.35 0.78 -2.12", "Ir 0.00 -1.56 -2.12", "Ir 1.35 -2.31 0.03", "Ir -1.35 -2.31 0.03", "Ir 2.70 0.00 0.03", "Ir -2.70 0.00 0.03", "Ir 1.35 2.35 0.02", "Ir -1.35 2.35 0.02"]}, {"site": 2, "place": "in the edge", "nearest_atoms": "1 Ir beneath the surface at 2.55 Å, 2 Ir of the foot at 2.61 Å, 2 Ir of the terrace at 2.61 Å and 2 Ir of the edge at 2.72 Å", "beyond_the_edge_ang": -0.16, "above_the_edge_ang": -0.12, "energy_relative_to_that_in_the_terrace_eV": {"r²SCAN+rVV10": -0.08, "PBEsol": -0.05, "RPBE": -0.04}, "moment_muB": {"r²SCAN+rVV10": 1.1, "PBEsol": 0.0, "RPBE": 0.0}, "neighbours_from_the_guest_ang": ["Ir 0.00 -1.42 -2.11", "Ir -1.35 -2.23 0.04", "Ir 1.35 -2.23 0.04", "Ir -1.35 0.99 -2.01", "Ir 1.35 0.99 -2.01", "Ir 2.72 0.00 0.01", "Ir -2.72 0.00 0.01"]}, {"site": 3, "place": "in the foot", "nearest_atoms": "2 Ir of the edge at 2.63 Å, 2 Ir of the terrace at 2.68 Å, 2 Ir of the foot at 2.70 Å and 5 Ir beneath the surface at 2.72 to 2.76 Å", "beyond_the_edge_ang": 0.82, "above_the_edge_ang": -2.17, "energy_relative_to_that_in_the_terrace_eV": {"r²SCAN+rVV10": -0.11, "PBEsol": -0.13, "RPBE": -0.12}, "moment_muB": {"r²SCAN+rVV10": 0.0, "PBEsol": 0.0, "RPBE": 0.0}, "neighbours_from_the_guest_ang": ["Ir 1.34 -0.96 2.05", "Ir -1.34 -0.96 2.05", "Ir 1.34 2.32 -0.11", "Ir -1.34 2.32 -0.11", "Ir 2.70 0.02 0.02", "Ir -2.70 0.02 0.02", "Ir 1.35 0.71 -2.25", "Ir -1.35 0.71 -2.25", "Ir 0.00 -1.60 -2.24", "Ir 1.35 -2.41 -0.08", "Ir -1.35 -2.41 -0.08"]}, {"site": 4, "place": "added against the step", "nearest_atoms": "1 Ir of the foot at 2.50 Å, 2 Ir of the edge at 2.56 Å and 2 Ir of the terrace at 2.67 Å", "beyond_the_edge_ang": 2.12, "above_the_edge_ang": -0.12, "energy_relative_to_that_in_the_terrace_eV": {"r²SCAN+rVV10": 0.54, "PBEsol": 0.8, "RPBE": 0.66}, "change_in_the_work_function_eV": {"PBEsol": -0.2}, "moment_muB": {"r²SCAN+rVV10": 2.0, "PBEsol": 0.9, "RPBE": 1.4}, "neighbours_from_the_guest_ang": ["Ir 0.00 -1.34 -2.11", "Ir -1.37 -2.16 0.00", "Ir 1.37 -2.16 0.00", "Ir -1.35 1.02 -2.07", "Ir 1.35 1.02 -2.07"]}, {"site": 5, "place": "added on the terrace, in an hcp hollow", "nearest_atoms": "3 Ir of the terrace at 2.38 Å", "above_the_terrace's_plane_ang": 1.64, "energy_relative_to_that_in_the_terrace_eV": {"r²SCAN+rVV10": 1.58, "PBEsol": 1.81, "RPBE": 1.43}, "change_in_the_work_function_eV": {"PBEsol": -0.56}, "moment_muB": {"r²SCAN+rVV10": 1.7, "PBEsol": 0.0, "RPBE": 0.9}, "neighbours_from_the_guest_ang": ["Ir 0.00 1.71 -1.65", "Ir -1.49 -0.85 -1.65", "Ir 1.49 -0.85 -1.65"]}, {"site": 6, "place": "added on the terrace, in an fcc hollow", "nearest_atoms": "3 Ir of the terrace at 2.39 to 2.40 Å", "above_the_terrace's_plane_ang": 1.74, "energy_above_this_place's_lowest_in_the_relaxations_eV": {"PBEsol": 0.16}, "moment_muB": {"PBEsol": 1.0}}], "clean_slab_in_PBEsol": {"work_function_eV": 5.41, "atom_of_the_terrace": {"neighbours_within_3.3_ang": 9, "filled_d_states'_centre_relative_to_the_Fermi_level_eV": -3.15}, "atom_of_the_foot": {"neighbours_within_3.3_ang": 11, "filled_d_states'_centre_relative_to_the_Fermi_level_eV": -3.54}, "atom_of_the_edge": {"neighbours_within_3.3_ang": 7, "filled_d_states'_centre_relative_to_the_Fermi_level_eV": -2.91}}, "bulk_lattices_ang": {"r²SCAN+rVV10": {"a": 3.848}, "PBEsol": {"a": 3.835}, "RPBE": {"a": 3.888}}, "doubts": ["Some of these results are doubtful; see the notes after them."], "notes_on_the_results": {"doubts": ["In r²SCAN+rVV10 the guest's moment differs by up to 1.7 μB from that with which its site was relaxed, so the structure may not suit that state.", "r²SCAN+rVV10 has several electronic states of this guest, and may have a lower one that neither start found."]}, "run_times": ["r²SCAN+rVV10 fit of a bulk lattice, in VASP (1 atoms): 113 s on 16 vCPUs (AMD EPYC).", "PBEsol fit of a bulk lattice, in VASP (1 atoms): 34 s on 16 vCPUs (AMD EPYC).", "RPBE fit of a bulk lattice, in VASP (1 atoms): 33 s on 16 vCPUs (AMD EPYC).", "PBEsol relaxation of a slab, in VASP (27 atoms): 611 s on 16 vCPUs (AMD EPYC).", "PBEsol relaxation of a slab, in VASP, 6 runs (81 to 82 atoms): 1,309 to 4,259 s each on 32 vCPUs (AMD EPYC, Intel Xeon).", "PBEsol single point of a slab, in VASP, 7 runs (81 to 82 atoms): 1,035 to 2,010 s each on 32 vCPUs (AMD EPYC, Intel Xeon).", "r²SCAN+rVV10 single point of a slab, in VASP, 8 runs (81 to 82 atoms): 2,198 to 5,111 s each on 32 vCPUs (AMD EPYC, Intel Xeon).", "RPBE single point of a slab, in VASP, 5 runs (81 to 82 atoms): 1,010 to 2,569 s each on 32 vCPUs (AMD EPYC)."]}